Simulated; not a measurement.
{"formula": "MnAu4Al", "space_group": "C2/m", "property": "altermagnetism and spin splitting", "method": {"name": "r²SCAN", "program": "dft", "known_error": "Its classing of a given order agreed with a second analysis for all 137 antiferromagnets in our tests, so it is as sure as the calculated order and structure."}, "notes": ["The values leave out spin–orbit coupling.", "The remaining notes are on the crystal's structure and ground state.", "A non-collinear magnetic order, of which none was calculated, may be lower.", "r²SCAN can give a metal moments that are too large, or that the real one lacks, and can choose the wrong order."], "values": {"is_altermagnet": false, "largest_spin_moment_within_a_sphere_μB": 4.18}, "structure": {"cell": {"a": 9.485, "b": 3.372, "c": 6.661, "beta": 110.95}, "sites": [["Mn", "2a", 0, 0, 0], ["Au", "4i", 0.3354, 0, 0.1761], ["Au", "4i", 0.3487, 0, 0.6644], ["Al", "2c", 0, 0, 0.5]], "relaxed_in": "r²SCAN", "starting_structure": "a guess, made by putting other elements into another crystal's structure, and relaxing or resizing it with learned potentials"}, "ground_state": {"method": "r²SCAN", "program": "dft", "energy_above_hull_meV_per_atom": 0, "magnetic_order": "antiferromagnetic"}, "notes_on_the_results": {"notes": ["In the calculated order, spins are parallel out to 5.03 Å, and opposed in all of the Mn–Mn pairs at 6.66 Å and in none at 6.74 Å. The real crystal's pattern can be another.", "It isn't an altermagnet, since a translation takes one spin's atoms to the other's, which makes the two spins' bands the same at every k-point. None of the orders that were searched is one."]}}